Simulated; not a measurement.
{"series": "Mo clusters on Si(100)-(2×1), with one F on each dimer atom", "what_changes": "the number of atoms", "about": "These values are gathered from the members' own records, and the series may have further members that aren't given here. A pair of members is compared in the methods that have both. The methods disagree on it if two put it in opposite orders, each by more than any stated margin, and it's otherwise too close to tell if one is within that margin. Signs are counted likewise. A percentage is null where the mean size is within the margin. Agreement between methods doesn't show that they're right.", "quantities": [{"quantity": "energy per atom over the bulk metal, in eV", "methods_and_checks": ["Slab DFT in our DFT code, on the lowest flat and heaped clusters that a search with learned potentials and DFT found. Each semilocal method relaxed those, and any hybrid's or VASP's values are single points. A positive binding is a gain. One that breaks or much stretches a bond of the slab counts as reacted, and is used only where no other was found, or where most clusters react. A cluster is heaped if an atom sits on top of others, or stands over 1.2 Å above one and clearly further from the slab, so an upright one counts. Any other is called flat, and can be tilted, puckered or even three-dimensional. Either may be a saddle. This method missed our own marks against measurements. In r²SCAN+rVV10, dimers' binding on metals had a median error of 47% (0.09 eV; always guessing the measured median gives 34%), too strong in 6 of 14, with the right sign in 10 of 11 changes over 0.1 eV. Lone atoms' binding, nearly all on metals, had a median error of 26% (0.53 eV; always guessing the measured median gives 15%), too strong in 21 of 26, with the right sign in 48 of 62 changes over 0.1 eV. Whether the flat cluster of six is the lower gave the observed wetting in 50 of 59 pairs, and wrongly said 'wets' in 9 and 'does not wet' in 0, while guessing that metals alone are wetted gets 50. No nitride, silica or passivated face was among these. The search can miss a form's lowest cluster, and the slab, its mesh or a sheet's cell can be too small. A search of twice the effort from another seed, on 25 random pairs whose surface mostly stays intact, ended over 0.1 eV lower for 8 of 129 structures and as much higher for 1 (by at most 1.2 eV, or 11% of that one's binding against free atoms). It found 6 forms that the first hadn't, and missed 3. With a denser mesh (and a metal one layer thicker) or a wider sheet, the binding per atom of 12 clusters of four against free atoms moved by at most 0.09 eV (2%). Heaped less flat moved by at most 0.11 eV (10% of its mean size), but for one case whose new search missed the lowest heap, by 2.0 eV."], "members": [{"member": "2 atoms", "note": "The surface reacts, and a lower structure may well have been missed.", "r²SCAN+rVV10": 2.4, "PBEsol": 2.26, "rev-vdW-DF2": 2.35}, {"member": "3 atoms", "note": "The surface reacts, and a lower structure may well have been missed.", "r²SCAN+rVV10": 2.19, "PBEsol": 2.1, "rev-vdW-DF2": 2.09}], "agreement": {"margin": 0.04, "all methods": {"on_each_member's_sign": {"agree": 2, "disagree": 0}, "on_each_pair's_order": {"agree": 1, "disagree": 0}}, "PBEsol against r²SCAN+rVV10": {"on_each_member's_sign": {"agree": 2, "disagree": 0}, "on_each_pair's_order": {"agree": 1, "disagree": 0}, "mean_difference": -0.115, "mean_absolute_difference_as_percent_of_the_mean_size": 5.0, "mean_absolute_difference_in_changes_between_members_as_percent_of_their_mean_size": 23.8}, "rev-vdW-DF2 against r²SCAN+rVV10": {"on_each_member's_sign": {"agree": 2, "disagree": 0}, "on_each_pair's_order": {"agree": 1, "disagree": 0}, "mean_difference": -0.075, "mean_absolute_difference_as_percent_of_the_mean_size": 3.3, "mean_absolute_difference_in_changes_between_members_as_percent_of_their_mean_size": 23.8}}}]}